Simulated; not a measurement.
{"formula": "NaYAt4", "space_group": "P2/m", "property": "relaxed structure and formation energy", "method": {"name": "r²SCAN+rVV10", "program": "our DFT code", "known_error": "On layered crystals in our tests, it missed measured formation enthalpies by 0.08 eV per atom and volumes by 1.9% on average."}, "notes": ["A learned potential took the relaxation's first steps, and DFT finished it. No distortion of lower symmetry was looked for, except any that an order of spins or orbitals brings, so the crystal may be unstable against one.", "The values with spin–orbit coupling rest on a further run, with no atom moved. All the others leave it out. In our tests on six compounds, our DFT code and VASP differed by 0.01 eV per atom on average in the coupling's effect on the formation energy.", "The hull is built from a list of measured and predicted phases of these elements, in the same method. Most of those were relaxed by a learned potential and then loosely by DFT, which in a few left the potential's cell as it was.", "A label such as At1 counts that element's sites, in the structure's order.", "Nearly all the compounds of At from which the hull is built are copies of like elements' compounds, so a missing competing phase is likelier than usual.", "Spin–orbit coupling, left out unless a result names it, is strong in At. In our r²SCAN tests it raised four astatides' formation energies by 0.2 eV per At atom, lowered KAtF₄'s by as much, and narrowed the astatides' gaps by up to 0.9 eV.", "Astatine has no stable isotope, so this crystal is radioactive.", "The gap in r²SCAN+rVV10 is typically 20 to 30% too narrow, by our tests.", "With spin–orbit coupling a gap in r²SCAN+rVV10 is usually too narrow, so it needn't be nearer the real one than the gap without."], "structure": {"cell": {"a": 7.13, "b": 4.475, "c": 7.857, "beta": 89.79}, "sites": [["Na", "1a", 0, 0, 0], ["Y", "1f", 0, 0.5, 0.5], ["At", "2m", 0.2601, 0, 0.6582], ["At", "2n", 0.258, 0.5, 0.1827]], "relaxed_in": "r²SCAN+rVV10", "before_relaxation": {"source": "a guess, made by putting other elements into another crystal's structure, with its cell estimated from like compounds, by learned potentials and a fit to DFT's volumes", "space_group": "P2/m", "cell": {"a": 7.349, "b": 4.345, "c": 7.872, "beta": 90.44}, "sites": [["Na", "1a", 0, 0, 0], ["Y", "1f", 0, 0.5, 0.5], ["At", "2m", 0.2666, 0, 0.6608], ["At", "2n", 0.2654, 0.5, 0.1936]]}}, "values": {"formation_energy_eV_per_atom": -1.3, "energy_above_hull_meV_per_atom": 12, "band_gap_eV": 2.25, "gap_is_direct": true, "least_direct_gap_eV": 2.25, "density_g_per_cm3": 6.3, "volume_Å3_per_atom": 41.78, "magnetic_order": "none", "formation_energy_with_spin_orbit_eV_per_atom": -1.159, "band_gap_with_spin_orbit_eV": 1.38, "least_direct_gap_with_spin_orbit_eV": 1.38, "dimensions_of_bonding": 2, "is_polar": false, "nearest_neighbours_Å": {"Y–At": 3.09, "Na–At": 3.24}, "neighbours": {"Na": "6 At (4 at 3.24 and 2 at 3.26 Å) [NaAt₆ octahedron]", "Y": "6 At (2 at 3.09 and 4 at 3.16 Å) [YAt₆ octahedron]", "At1": "2 Y at 3.16 Å and 1 Na at 3.26 Å", "At2": "1 Y at 3.09 Å and 2 Na at 3.24 Å"}, "lowest_mixture_of_other_formulas": [{"formula": "YAt3", "space_group": "R-3", "share_of_atoms": 0.667, "formation_energy_eV_per_atom": -1.338, "structure_is_by_analogy": true}, {"formula": "NaAt", "space_group": "Fm-3m", "share_of_atoms": 0.333, "formation_energy_eV_per_atom": -1.26, "structure_is_by_analogy": true}], "energy_above_that_mixture_meV_per_atom": 12}, "notes_on_the_results": {"notes": ["The strongest bonds, judged by their lengths, form layers, and the shortest contact between those is At–At at 4.22 Å.", "The formation energy is relative to bcc Na, hcp Y (ferromagnetic in r²SCAN+rVV10, unlike the real metal; the moments lower that metal by about 40 meV per Y atom) and solid At₂ (a calculated form, as the solid has never been made).", "Another structure of this formula, one built by analogy with a form of NaYCl₄, in space group P-1, lies 56 meV per atom above the crystal.", "The relaxed crystal is itself among the listed phases, one built by analogy with a form of NaYI₄.", "No moments survive from a start with parallel spins.", "The band gap is direct, at Γ."]}, "run_times": {"relaxation_and_ground_state": ["The learned potential PET-MAD, first guess at the structure, which DFT may not use (6 atoms): 9 s on 4 vCPUs (AMD EPYC).", "Our DFT code, r²SCAN+rVV10 single point, 2 runs (6 atoms): 18 s (24 k-points) and 2.1 min (48 k-points, spin-polarised) on 4 vCPUs (Intel Xeon).", "Our DFT code, r²SCAN+rVV10 relaxation, unconverged (6 atoms, 48 k-points, 30 steps): 3.6 min on 4 vCPUs (AMD EPYC).", "Our DFT code, r²SCAN+rVV10 relaxation (6 atoms, 48 k-points, 2 steps): 46 s on 4 vCPUs (Intel Xeon).", "Our DFT code, r²SCAN+rVV10 relaxation (6 atoms, 168 k-points, 12 steps): 1.9 min on 16 vCPUs (Intel Xeon).", "Our DFT code, r²SCAN+rVV10 single point with band energies (6 atoms, 48 k-points, bands at 94 k-points): 15 s on 16 vCPUs (Intel Xeon).", "Our DFT code, r²SCAN+rVV10 single point with band energies (6 atoms, 48 k-points, bands at 21 k-points): 13 s on 4 vCPUs (AMD EPYC).", "Our DFT code, r²SCAN+rVV10+SOC single point with band energies, 2 runs (6 atoms, 24 k-points): 39 s (bands at 14 k-points) and 3.2 min (with a search for the band edges over many further k-points) on 16 vCPUs (Intel Xeon).", "Together these used 2.1 vCPU-hours."]}}